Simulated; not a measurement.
{"property": "nucleation of a metal on a surface: a small cluster, flat against heaped", "metal": "Ru", "atoms": 6, "substrate": "Ag(111)", "series": ["Ru clusters on Ag(111), by the number of atoms", "Clusters of 6 atoms on Ag(111), by the metal", "Clusters of 6 Ru atoms, by the substrate"], "slab": "The slab was cut from the bulk crystal, and its lowest 32 atoms are held. Its cell has 64 atoms.", "method": "Plane-wave PAW DFT, with a dipole correction, a 3×3 k-mesh and 0.15 eV of Gaussian smearing, from which the energies are extrapolated to none. r²SCAN+rVV10 (cutoff 450 eV) chose the structures. RPBE (420 eV) and PBEsol (420 eV) relaxed those again wherever they give a value, with no wider search. Each of these has its own lattice constant. In the DFT code each final energy had a search for lower electronic states with collinear spins, which doesn't try every magnetic order. There is no spin–orbit, zero-point or thermal term, and no vibrations were calculated. The free atom is in each method's lowest state, which needn't be the real atom's.", "search": "The learned potentials PET-MAD-S v1.6.0 and PET-OMat-S v1.0.0 (with D3) relaxed 200 random, grown and altered starts, and any that split or came within 4.3 Å of its periodic image was dropped. r²SCAN+rVV10 at 450 eV on a 2×2 k-mesh shifted off Γ began to relax 22 of their low structures, and went on with 8, of which 4 had the full settings. A potential also chose some of the relaxations' steps, but every structure here ends on DFT's own forces (at most 0.06 eV/Å, or 0.08 in the other relaxed methods).", "definitions": "A cluster is heaped if an atom sits on top of others, or stands over 1.2 Å above one and clearly further from the slab, so an upright one counts. Any other is called flat, and can be tilted, puckered or even three-dimensional. Either may be a saddle. One under which a bond of the slab has parted counts apart, as reacted. Reactions, alloying and defects weren't searched for. But for their difference, the energies are of the lower of flat and heaped, and a positive binding is a gain.", "known_errors": "This method missed our own marks against measurements. In r²SCAN+rVV10, dimers' binding on metals had a median error of 47% (0.09 eV; always guessing the measured median gives 34%), too strong in 6 of 14, with the right sign in 10 of 11 changes over 0.1 eV. Lone atoms' binding, nearly all on metals, had a median error of 26% (0.53 eV; always guessing the measured median gives 15%), too strong in 21 of 26, with the right sign in 48 of 62 changes over 0.1 eV. Whether the flat cluster of six is the lower gave the observed wetting in 50 of 59 pairs, and wrongly said 'wets' in 9 and 'does not wet' in 0, while guessing that metals alone are wetted gets 50. No nitride, silica or passivated face was among these. A search of twice the effort from another seed, on 25 random pairs of this sort, ended over 0.1 eV lower for 8 of 129 structures and as much higher for 1 (by at most 1.2 eV, or 11% of that one's binding against free atoms). It found 6 forms that the first hadn't, and missed 3. With a denser mesh (and a metal one layer thicker) or a wider sheet, the binding per atom of 12 clusters of four against free atoms moved by at most 0.09 eV (2%). Heaped less flat moved by at most 0.11 eV (10% of its mean size), but for one case whose new search missed the lowest heap, by 2.0 eV.", "doubts": ["Some of these results are doubtful; see the notes after them."], "energies_eV": {"heaped less flat, for the whole cluster (positive if flat is lower)": {"r²SCAN+rVV10": -0.46, "RPBE": -1.01, "PBEsol": -0.84}, "binding per atom, against lone adatoms": {"r²SCAN+rVV10": 1.76, "RPBE": 2.09, "PBEsol": 2.45}, "binding of the last atom, against a lone adatom": {"r²SCAN+rVV10": 2.52, "RPBE": 3.16, "PBEsol": 3.41}, "energy per atom over the bulk metal": {"r²SCAN+rVV10": 2.23, "RPBE": 1.93, "PBEsol": 2.27}, "binding per atom, against free atoms": {"r²SCAN+rVV10": 4.44, "RPBE": 4.05, "PBEsol": 5.5}, "binding against two clusters, of 4 and 2 atoms": {"r²SCAN+rVV10": 2.59, "RPBE": 3.42, "PBEsol": 3.67}, "binding against two clusters, of 3 and 3 atoms": {"r²SCAN+rVV10": 2.77, "RPBE": 3.87, "PBEsol": 4.24}}, "agreement_on_the_sign": {"heaped less flat, for the whole cluster (positive if flat is lower)": "all 3 methods agree", "binding per atom, against lone adatoms": "all 3 methods agree"}, "structures_in_r²SCAN+rVV10": {"surface_cell_ang": [[11.53, 0.0], [5.77, 9.99]], "flat": {"shape": "planar", "raised_atoms": 0, "distances_between_neighbours_ang": [2.26, 2.29, 2.31, 2.36, 2.36, 2.36, 2.36, 3.27, 3.28, 3.28, 3.28], "each_atom's_nearest_in_the_slab_ang": ["Ag 2.62, Ag 2.79, Ag 2.86", "Ag 2.63, Ag 2.79, Ag 2.86", "Ag 2.76, Ag 2.83, Ag 3.03", "Ag 2.76, Ag 2.84, Ag 3.02", "Ag 2.75, Ag 2.92, Ag 2.98", "Ag 2.75, Ag 2.92, Ag 2.97"], "heights_over_the_clean_slab's_highest_atom_but_H_ang": [2.01, 2.01, 2.27, 2.27, 2.35, 2.35], "largest_move_of_a_slab_atom_but_H_ang": 0.27, "bader_charge_e": 0.1, "atoms'_Hirshfeld_moments_muB": [-0.6, -0.6, 1.4, 1.4, 1.4, 1.4], "moment_of_the_cell_muB": 4.6, "work_function_eV": 4.42, "binding_within_the_cluster_lifted_off_and_frozen_eV": 16.85, "binding_of_that_frozen_cluster_to_the_slab_eV": 9.33, "distance_to_its_periodic_image_ang": 6.3, "atoms_from_its_middle_ang": ["Ru 0.57 0.97 -0.20", "Ru -0.56 -0.98 -0.20", "Ru -1.45 2.17 0.06", "Ru -2.60 0.17 0.06", "Ru 2.60 -0.17 0.14", "Ru 1.45 -2.16 0.14"], "nearest_slab_atoms_ang": ["Ag -0.35 1.94 -2.46", "Ag -1.85 -0.65 -2.47", "Ag 2.62 -3.18 -2.13", "Ag 4.07 -0.67 -2.13", "Ag 1.18 -0.68 -2.36", "Ag -3.25 1.88 -2.11", "Ag -0.29 -3.13 -2.07", "Ag 2.57 1.83 -2.06", "Ag -4.62 -0.62 -2.04", "Ag -1.76 4.33 -2.04"]}, "heaped": {"shape": "three-dimensional", "raised_atoms": 2, "distances_between_neighbours_ang": [2.24, 2.26, 2.27, 2.36, 2.36, 2.36, 2.36, 2.4, 2.4, 3.26, 3.26, 3.26, 3.26, 3.3, 3.3], "each_atom's_nearest_in_the_slab_ang": ["Ag 2.71, Ag 2.84, Ag 2.95", "Ag 4.45", "Ag 4.45", "Ag 2.70, Ag 2.84, Ag 2.94", "Ag 2.70, Ag 2.83, Ag 2.94", "Ag 2.70, Ag 2.83, Ag 2.94"], "heights_over_the_clean_slab's_highest_atom_but_H_ang": [2.16, 4.19, 4.19, 2.16, 2.15, 2.15], "largest_move_of_a_slab_atom_but_H_ang": 0.25, "bader_charge_e": 0.33, "atoms'_Hirshfeld_moments_muB": [0.3, 0.5, 0.5, 0.3, 0.4, 0.4], "moment_of_the_cell_muB": 2.4, "work_function_eV": 3.94, "binding_within_the_cluster_lifted_off_and_frozen_eV": 19.1, "binding_of_that_frozen_cluster_to_the_slab_eV": 7.54, "distance_to_its_periodic_image_ang": 8.4, "atoms_from_its_middle_ang": ["Ru -1.13 1.20 -0.67", "Ru -1.12 0.00 1.36", "Ru 1.12 0.00 1.36", "Ru 1.13 1.20 -0.68", "Ru 1.13 -1.20 -0.68", "Ru -1.13 -1.20 -0.68"], "nearest_slab_atoms_ang": ["Ag 1.48 0.01 -3.08", "Ag -1.50 0.01 -3.07", "Ag -0.01 -2.59 -2.86", "Ag -0.01 2.61 -2.87", "Ag 2.85 -2.49 -2.69", "Ag 2.84 2.50 -2.69", "Ag -2.86 -2.49 -2.69", "Ag -2.85 2.50 -2.68"]}}, "lone_adatom": {"binding_against_the_free_atom_eV": {"r²SCAN+rVV10": 2.68, "RPBE": 1.96, "PBEsol": 3.05}, "in_r²SCAN+rVV10": {"each_atom's_nearest_in_the_slab_ang": ["Ag 2.68, Ag 2.68, Ag 2.68"], "heights_over_the_clean_slab's_highest_atom_but_H_ang": [2.0], "largest_move_of_a_slab_atom_but_H_ang": 0.08, "bader_charge_e": 0.17, "atoms'_Hirshfeld_moments_muB": [2.9], "moment_of_the_cell_muB": 2.9, "work_function_eV": 4.17}}, "free_atom's_unpaired_electrons": {"r²SCAN+rVV10": 4.0, "RPBE": 4.0, "PBEsol": 4.0}, "bulk_metal_cohesive_energy_eV": {"r²SCAN+rVV10": 6.67, "RPBE": 5.98, "PBEsol": 7.77}, "clean_slab_in_r²SCAN+rVV10": {"work_function_eV": 4.53}, "other_runs": "Those of the lone adatom, the clean slab and the other references are in this pair's record of two atoms, and each smaller cluster's in its own.", "notes_on_the_results": {"doubts": ["The program questioned the state or energy of the flat cluster of 5 in r²SCAN+rVV10 (unconfirmed_state), the heaped cluster of 5 in RPBE (unconfirmed_state) and the heaped cluster in PBEsol (unconfirmed_state)."]}, "run_times": ["search for a cluster's structures on the learned potential PET-MAD-S v1.6.0 (70 atoms): 769 s on 8 vCPUs (AMD EPYC).", "search for a cluster's structures on the learned potential PET-OMat-S v1.0.0 (70 atoms): 401 s on 8 vCPUs (AMD EPYC).", "r²SCAN+rVV10 points of a first look at a cluster (first steps chosen on PET-MAD-S v1.6.0, corrected to them), in the DFT code, 9 runs (70 atoms): 402 to 2,683 s each on 8 vCPUs (AMD EPYC, Intel Xeon).", "r²SCAN+rVV10 points of a first look at a cluster (first steps chosen on PET-OMat-S v1.0.0, corrected to them), in the DFT code, 13 runs (70 atoms): 262 to 837 s each on 8 vCPUs (AMD EPYC, Intel Xeon).", "r²SCAN+rVV10 points that relax a cluster (first steps chosen on PET-OMat-S v1.0.0, corrected to them), in the DFT code, 4 runs (70 atoms): 180 to 1,137 s each on 8 vCPUs (AMD EPYC, Intel Xeon).", "r²SCAN+rVV10 points that relax a cluster (first steps chosen on PET-MAD-S v1.6.0, corrected to them), in the DFT code, 3 runs (70 atoms): 470 to 1,088 s each on 8 vCPUs (AMD EPYC, Intel Xeon).", "r²SCAN+rVV10 points that relax a cluster, with the search for lower states (first steps chosen on PET-OMat-S v1.0.0, corrected to them), in the DFT code, 2 runs (70 atoms): 1,800 to 3,169 s each on 16 vCPUs (AMD EPYC, Intel Xeon).", "r²SCAN+rVV10 points that relax a cluster, with the search for lower states (first steps chosen on PET-MAD-S v1.6.0, corrected to them), in the DFT code, 2 runs (70 atoms): 1,440 to 2,827 s each on 16 vCPUs (Intel Xeon).", "RPBE points that relax a cluster, with the search for lower states (first steps chosen on PET-OMat-S v1.0.0, corrected to them), in the DFT code, 2 runs (70 atoms): 852 to 919 s each on 16 vCPUs (AMD EPYC).", "PBEsol points that relax a cluster, with the search for lower states (first steps chosen on PET-OMat-S v1.0.0, corrected to them), in the DFT code, 2 runs (70 atoms): 686 to 1,022 s each on 16 vCPUs (AMD EPYC, Intel Xeon 6975P-C).", "r²SCAN+rVV10 single points of a cluster lifted off its slab, with the search for lower states, in the DFT code, 2 runs (6 atoms): 292 to 556 s each on 8 vCPUs (AMD EPYC)."]}